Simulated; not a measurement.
{"material": "Pm-3m SrZrO₃(110) on R-3m KSmS₂(10-14)", "family": "junctions of semiconductors and insulators", "design": {"substrate": "KSmS2", "film": "SrZrO3 Pm-3m", "fit": 1}, "method": "One abrupt interface between two stoichiometric slabs in vacuum, at 0 K, with the film strained to the substrate. Indices are on the axes of each space group's standard setting. Each crystal was relaxed beforehand in r²SCAN+rVV10 in VASP. The learned potential PET-MAD ranked its faces and endings, and with D3 chose the arrangement, and but for magnetic metals and some other magnets set the film's thinning and inner displacements and each slab's far face, which DFT holds as they are. r²SCAN+rVV10 in our DFT code (PAW, 480 eV, dipole correction) relaxed up to 6 Å on each side of the interface, and the same atoms of each slab alone, for up to three pairs of endings. The values are those of the pair with the highest work of separation less the cost of its two cuts, which is the potential's less what the bare slabs gain in DFT. Band edges are those of the unstrained bulk crystals in HSE06, plus any spin–orbit shift from r²SCAN in VASP, lined up by the atoms' potentials in each slab's middle, and followed to the interface along any field there.", "check_against_measurements": {"summary": "The valence offsets were compared with published measurements on 103 pairs, whatever face was measured, and the conduction offsets on 40, many of them derived from measured gaps. They were 0.91 and 0.93 eV off (root mean square). Half of the valence offsets were within 0.38 eV, but 19 missed by over 1 eV, and the worst by 3.9 eV. Sorted afterwards, those with a face that is said to be made neutral by a partly filled plane, or with a warning of a field, did no better than predicting no change, and those with a gap of over 6 eV were about 1.2 eV off. The work and the dipole are unchecked. About a fifth of the library was added after this comparison: most of its magnets, ordered alloys and semimetals, every crystal of over 24 atoms, and those with Pr, Nd or a noble gas.", "properties": {"valence offset": {"bar": "missed, with a mean error in a change of 0.92 eV, against a bar of 0.35 and 1.76 for predicting no change", "least_change_taken_as_resolved": "0.95 eV"}, "conduction offset": {"bar": "missed, with a mean error in a change of 0.70 eV, against a bar of 0.35 and 1.42 for predicting no change", "least_change_taken_as_resolved": "0.95 eV"}}}, "known_limit": "Where our DFT code holds a lanthanide's 4f shell in the core, it uses pslibrary's PAW files with an added f projector. That projector was set by agreement with VASP, so a repeat in VASP isn't wholly independent.", "warnings": ["The 4f electrons of Sm are held in the core, as for a trivalent atom, by pslibrary's PAW files with an added f projector that was set by agreement with VASP.", "Nothing tests how far the two crystals would react in time, or whether this interface could be grown. Other faces, endings or oxygen contents can give very different values."], "caution": "Some of these results are doubtful; see the notes after them.", "substrate": {"formula": "KSmS2", "space_group": "R-3m", "lattice_lengths_A": [4.114, 4.114, 21.859], "face": "(10-14)", "cells_in_the_ending": 1, "outer_planes_before_relaxing": "KSmS, S at 0.3 Å, KSmS at 3.1 Å", "on_the_relaxed_bare_face": "each element's outermost atom lies at a depth of 0.0 Å for S, 0.0 Å for K and 0.3 Å for Sm", "hse06_gap_eV": 3.09, "r2scan_rvv10_gap_without_spin_orbit_coupling_eV": 2.55, "spin_orbit_coupling_included": true, "bare_ionisation_energy_eV": 5.38, "bare_electron_affinity_eV": 2.28}, "film": {"formula": "SrZrO3", "space_group": "Pm-3m", "lattice_lengths_A": [4.14, 4.14, 4.14], "face": "(110)", "cells_in_the_ending": 1, "outer_planes_before_relaxing": "O, SrZrO at 1.5 Å, O₂ at 2.9 Å (the cut goes through a plane of O₂, and leaves it partly filled, with O)", "on_the_relaxed_bare_face": "each element's outermost atom lies at a depth of 0.0 Å for O, 0.9 Å for Sr and 0.9 Å for Zr", "note": "The lattice lengths are the unstrained crystal's, and the bare levels the strained film's.", "hse06_gap_eV": 4.85, "r2scan_rvv10_gap_without_spin_orbit_coupling_eV": 3.9, "spin_orbit_coupling_included": true, "bare_ionisation_energy_eV": 7.09, "bare_electron_affinity_eV": 2.24}, "fit": "3 cells of SrZrO₃(110) on 2 of KSmS₂(10-14), with [001] along [1-210], in 71.6 Å² and 161 atoms; the film is strained by −0.6% and −0.9% in the plane and +0.7% along its normal", "values": {"valence_offset_eV": -1.66, "conduction_offset_eV": 0.09, "work_of_separation_J_per_m2": 0.87, "shortest_distance_across_A": 2.26, "interface_dipole_eV": 0.05, "alignment": "between types I and II, as the two conduction edges are nearly level"}, "standard_errors": {}, "definitions": {"valence_offset_eV": "The film's valence edge less the substrate's.", "conduction_offset_eV": "The film's conduction edge less the substrate's.", "work_of_separation_J_per_m2": "The energy to part the interface into two relaxed slabs, with the film still strained.", "shortest_distance_across_A": "The shortest distance between an atom of the substrate and one of the film.", "interface_dipole_eV": "How far joining raises the film's levels against the substrate's, from where a common vacuum level puts them."}, "search": ["the learned potential PET-MAD, with D3's dispersion, relaxed 32 placings, and has a work of separation of 0.93 J/m² for this one", "KSmS₂ ends, before relaxing and in one cell of its face, in KSmS, S at 0.3 Å, KSmS at 3.1 Å", "SrZrO₃ ends, before relaxing and in one cell of its face, in O, SrZrO at 1.5 Å, O₂ at 2.9 Å (the cut goes through a plane of O₂, and leaves it partly filled, with O)", "the potential has no spin, and was given Y in place of Sm"], "other_endings": [], "bonding": "shortest distance across 2.26 Å (O–Sm, the film's atom first); contacts within 1.17 times their covalent radii and 0.7 Å of both atoms' shortest: O–Sm 2.8 per nm² at 2.26–2.34 Å, O–K 1.4 per nm² at 2.46 Å, Sr–S 4.2 per nm² at 3.03–3.36 Å, Zr–K 1.4 per nm² at 3.81 Å", "structure": {"cell_A": [[4.114, 0.0, 0.0], [0.0, 17.397, 0.0], [0.0, 0.0, 53.76]], "symbols": "S K Sm S S K Sm S S K Sm S S K Sm S S K Sm S S K Sm S S K Sm S S K Sm S S K Sm S S K Sm S S K Sm S S K Sm S S K Sm S S K Sm S O Sr Zr O O O Sr Zr O O O Sr Zr O O O Sr Zr O O O Sr Zr O O O Sr Zr O O O Sr Zr O O O Sr Zr O O O Sr Zr O O O Sr Zr O O O Sr Zr O O O Sr Zr O O O Sr Zr O O O Sr Zr O O O Sr Zr O O O Sr Zr O O O Sr Zr O O O Sr Zr O O O Sr Zr O O O Sr Zr O O O Sr Zr O O", "substrate_atoms": 56, "positions_from_the_learned_potential_A": [[2.06, 8.33, 7.06], [0.0, 5.79, 7.08], [0.0, 1.36, 7.43], [2.06, 3.27, 7.4], [4.11, 1.49, 10.06], [2.06, 7.68, 10.13], [2.06, 3.39, 10.14], [4.11, 5.24, 10.32], [2.06, 3.34, 12.91], [0.0, 0.91, 13.07], [0.0, 5.26, 13.07], [2.06, 7.18, 13.24], [4.11, 5.29, 15.89], [2.06, 2.86, 16.06], [2.06, 7.21, 16.06], [0.0, 0.43, 16.22], [2.06, 7.24, 18.88], [0.0, 4.81, 19.04], [0.0, 0.46, 19.04], [2.06, 2.38, 19.21], [0.0, 0.46, 21.7], [2.06, 6.59, 22.05], [2.06, 2.35, 21.94], [0.0, 4.2, 22.27], [2.06, 2.04, 24.57], [0.0, 17.23, 24.65], [0.01, 3.72, 25.11], [2.06, 5.54, 25.74], [2.06, 17.03, 7.06], [0.0, 14.49, 7.08], [0.0, 10.06, 7.43], [2.06, 11.97, 7.4], [4.11, 10.18, 10.06], [2.06, 16.38, 10.13], [2.06, 12.09, 10.14], [4.11, 13.94, 10.32], [2.06, 12.04, 12.91], [0.0, 9.61, 13.07], [0.0, 13.96, 13.07], [2.06, 15.88, 13.24], [4.11, 13.99, 15.89], [2.06, 11.56, 16.06], [2.06, 15.91, 16.06], [0.0, 9.13, 16.22], [2.06, 15.93, 18.88], [0.0, 13.5, 19.04], [0.0, 9.16, 19.04], [2.06, 11.08, 19.21], [0.0, 9.16, 21.79], [2.06, 15.39, 21.87], [2.06, 11.07, 22.04], [0.0, 12.89, 22.13], [2.06, 11.16, 24.91], [0.0, 8.46, 24.76], [0.01, 13.19, 24.92], [2.06, 14.99, 24.87], [0.01, 8.71, 46.7], [2.07, 4.03, 45.85], [0.01, 7.01, 45.79], [2.07, 6.56, 46.03], [0.01, 5.08, 44.62], [0.02, 7.88, 44.02], [2.07, 6.94, 42.71], [0.01, 3.95, 42.94], [2.07, 3.85, 42.88], [0.01, 8.27, 41.41], [0.01, 5.37, 41.41], [2.07, 3.92, 39.94], [0.01, 6.82, 39.94], [2.07, 6.82, 39.94], [0.01, 5.37, 38.46], [0.01, 8.27, 38.46], [2.07, 6.82, 36.99], [0.01, 3.92, 36.99], [2.07, 3.92, 36.99], [0.01, 8.27, 35.51], [0.01, 5.37, 35.51], [2.07, 3.92, 34.04], [0.01, 6.82, 34.04], [2.07, 6.82, 34.04], [0.01, 5.37, 32.57], [0.01, 8.27, 32.57], [2.07, 6.96, 31.2], [0.01, 3.92, 31.08], [2.07, 3.77, 31.07], [0.01, 7.84, 30.04], [0.01, 4.86, 29.29], [2.07, 3.89, 28.23], [0.01, 6.84, 28.3], [2.07, 6.73, 28.67], [0.01, 8.45, 27.22], [0.01, 14.51, 46.7], [2.07, 9.83, 45.85], [0.01, 12.81, 45.79], [2.07, 12.36, 46.03], [0.01, 10.88, 44.62], [0.02, 13.68, 44.02], [2.07, 12.74, 42.71], [0.01, 9.74, 42.94], [2.07, 9.65, 42.88], [0.01, 14.07, 41.41], [0.01, 11.17, 41.41], [2.07, 9.72, 39.94], [0.01, 12.62, 39.94], [2.07, 12.62, 39.94], [0.01, 11.17, 38.46], [0.01, 14.07, 38.46], [2.07, 12.62, 36.99], [0.01, 9.72, 36.99], [2.07, 9.72, 36.99], [0.01, 14.07, 35.51], [0.01, 11.17, 35.51], [2.07, 9.72, 34.04], [0.01, 12.62, 34.04], [2.07, 12.62, 34.04], [0.01, 11.17, 32.57], [0.01, 14.07, 32.57], [2.07, 12.68, 31.36], [0.01, 9.68, 31.05], [2.07, 9.77, 31.16], [0.01, 13.65, 30.08], [0.01, 10.56, 29.18], [2.07, 9.61, 27.97], [0.01, 12.49, 28.52], [2.07, 12.35, 28.62], [0.01, 13.78, 27.03], [0.01, 2.91, 46.7], [2.07, 15.63, 45.85], [0.01, 1.21, 45.79], [2.07, 0.76, 46.03], [0.01, 16.68, 44.62], [0.02, 2.08, 44.02], [2.07, 1.14, 42.71], [0.01, 15.54, 42.94], [2.07, 15.45, 42.88], [0.01, 2.47, 41.41], [0.01, 16.97, 41.41], [2.07, 15.52, 39.94], [0.01, 1.02, 39.94], [2.07, 1.02, 39.94], [0.01, 16.97, 38.46], [0.01, 2.47, 38.46], [2.07, 1.02, 36.99], [0.01, 15.52, 36.99], [2.07, 15.52, 36.99], [0.01, 2.47, 35.51], [0.01, 16.97, 35.51], [2.07, 15.52, 34.04], [0.01, 1.02, 34.04], [2.07, 1.02, 34.04], [0.01, 16.97, 32.57], [0.01, 2.47, 32.57], [2.07, 1.09, 31.34], [0.01, 15.53, 31.01], [2.07, 15.62, 31.13], [0.01, 1.95, 29.96], [0.01, 16.39, 29.09], [2.07, 15.28, 27.87], [0.01, 1.01, 28.25], [2.07, 0.65, 28.01], [0.01, 2.71, 27.13]], "relaxed_positions_A": [[2.06, 8.33, 7.06], [0.0, 5.79, 7.08], [0.0, 1.36, 7.43], [2.06, 3.27, 7.4], [4.11, 1.49, 10.06], [2.06, 7.68, 10.13], [2.06, 3.39, 10.14], [4.11, 5.24, 10.32], [2.06, 3.34, 12.91], [0.0, 0.91, 13.07], [0.0, 5.26, 13.07], [2.06, 7.18, 13.24], [4.11, 5.29, 15.89], [2.06, 2.86, 16.06], [2.06, 7.21, 16.06], [0.0, 0.43, 16.22], [2.06, 7.24, 18.88], [0.0, 4.81, 19.04], [0.0, 0.46, 19.04], [2.06, 2.38, 19.21], [0.0, 0.45, 21.78], [2.06, 6.65, 22.05], [2.06, 2.38, 21.99], [0.0, 4.29, 22.32], [2.06, 2.08, 24.7], [0.0, 17.29, 24.75], [0.0, 3.83, 25.2], [2.06, 5.67, 25.89], [2.06, 17.03, 7.06], [0.0, 14.49, 7.08], [0.0, 10.06, 7.43], [2.06, 11.97, 7.4], [4.11, 10.18, 10.06], [2.06, 16.38, 10.13], [2.06, 12.09, 10.14], [4.11, 13.94, 10.32], [2.06, 12.04, 12.91], [0.0, 9.61, 13.07], [0.0, 13.96, 13.07], [2.06, 15.88, 13.24], [4.11, 13.99, 15.89], [2.06, 11.56, 16.06], [2.06, 15.91, 16.06], [0.0, 9.13, 16.22], [2.06, 15.93, 18.88], [0.0, 13.5, 19.04], [0.0, 9.16, 19.04], [2.06, 11.08, 19.21], [0.0, 9.13, 21.88], [2.06, 15.41, 21.92], [2.06, 11.07, 22.09], [0.0, 12.95, 22.17], [2.06, 11.16, 25.08], [0.0, 8.43, 24.88], [0.0, 13.24, 25.02], [2.06, 15.09, 24.97], [0.01, 8.75, 46.83], [2.07, 4.07, 45.98], [0.01, 7.05, 45.92], [2.07, 6.6, 46.16], [0.01, 5.12, 44.75], [0.01, 7.92, 44.15], [2.07, 6.98, 42.85], [0.01, 3.98, 43.07], [2.07, 3.89, 43.01], [0.01, 8.31, 41.54], [0.01, 5.41, 41.54], [2.07, 3.96, 40.07], [0.01, 6.86, 40.07], [2.07, 6.86, 40.07], [0.01, 5.41, 38.59], [0.01, 8.31, 38.59], [2.07, 6.86, 37.12], [0.01, 3.96, 37.12], [2.07, 3.96, 37.12], [0.01, 8.31, 35.65], [0.01, 5.41, 35.65], [2.07, 3.96, 34.17], [0.01, 6.86, 34.17], [2.07, 6.86, 34.17], [0.01, 5.41, 32.7], [0.01, 8.31, 32.7], [2.07, 6.98, 31.33], [0.01, 3.96, 31.21], [2.07, 3.83, 31.21], [0.01, 7.89, 30.17], [0.01, 4.9, 29.42], [2.07, 3.93, 28.37], [0.01, 6.88, 28.43], [2.07, 6.77, 28.82], [0.01, 8.48, 27.34], [0.01, 14.54, 46.83], [2.07, 9.87, 45.98], [0.01, 12.85, 45.92], [2.07, 12.4, 46.16], [0.01, 10.92, 44.75], [0.01, 13.72, 44.15], [2.07, 12.78, 42.85], [0.01, 9.78, 43.07], [2.07, 9.69, 43.01], [0.01, 14.11, 41.54], [0.01, 11.21, 41.54], [2.07, 9.76, 40.07], [0.01, 12.66, 40.07], [2.07, 12.66, 40.07], [0.01, 11.21, 38.59], [0.01, 14.11, 38.59], [2.07, 12.66, 37.12], [0.01, 9.76, 37.12], [2.07, 9.76, 37.12], [0.01, 14.11, 35.65], [0.01, 11.21, 35.65], [2.07, 9.76, 34.17], [0.01, 12.66, 34.17], [2.07, 12.66, 34.17], [0.01, 11.21, 32.7], [0.01, 14.11, 32.7], [2.07, 12.7, 31.48], [0.01, 9.72, 31.17], [2.07, 9.84, 31.31], [0.01, 13.68, 30.22], [0.01, 10.6, 29.31], [2.07, 9.65, 28.08], [0.01, 12.54, 28.64], [2.07, 12.42, 28.76], [0.01, 13.88, 27.18], [0.01, 2.95, 46.83], [2.07, 15.66, 45.98], [0.01, 1.25, 45.92], [2.07, 0.8, 46.16], [0.01, 16.71, 44.75], [0.01, 2.12, 44.15], [2.07, 1.18, 42.85], [0.01, 15.58, 43.07], [2.07, 15.49, 43.01], [0.01, 2.51, 41.54], [0.01, 17.01, 41.54], [2.07, 15.56, 40.07], [0.01, 1.06, 40.07], [2.07, 1.06, 40.07], [0.01, 17.01, 38.59], [0.01, 2.51, 38.59], [2.07, 1.06, 37.12], [0.01, 15.56, 37.12], [2.07, 15.56, 37.12], [0.01, 2.51, 35.65], [0.01, 17.01, 35.65], [2.07, 15.56, 34.17], [0.01, 1.06, 34.17], [2.07, 1.06, 34.17], [0.01, 17.01, 32.7], [0.01, 2.51, 32.7], [2.07, 1.11, 31.45], [0.01, 15.56, 31.14], [2.07, 15.68, 31.28], [0.01, 2.0, 30.08], [0.01, 16.44, 29.24], [2.07, 15.33, 27.99], [0.01, 1.06, 28.37], [2.07, 0.7, 28.15], [0.01, 2.77, 27.29]], "largest_force_eV_per_A": 0.033}, "notes_on_the_results": {"warnings": ["SrZrO₃'s bare levels, and so the dipole, are those of its partly filled plane, and may be far from a real surface's. So may the line-up, where the crystals hardly bond."]}, "run_times": ["structure search with the learned potential PET-MAD and D3 (161 atoms): 527 s on 16 vCPUs (AMD EPYC).", "r²SCAN+rVV10 potentials and edges of a bulk crystal in our DFT code, 2 runs (4 to 5 atoms): 4 to 5 s each on 16 vCPUs (AMD EPYC).", "HSE06 band edges of a bulk crystal in our DFT code (4 atoms): 26 s on 16 vCPUs (Intel Xeon).", "HSE06 band edges of a bulk crystal in our DFT code (5 atoms): 7 s on 16 vCPUs (AMD EPYC).", "r²SCAN+rVV10 relaxation of a slab in our DFT code, 3 runs (56 to 161 atoms): 115 to 855 s each on 16 vCPUs (AMD EPYC, Intel Xeon).", "r²SCAN+rVV10 single point of a slab in our DFT code, 3 runs (56 to 161 atoms): 48 to 308 s each on 16 vCPUs (AMD EPYC, Intel Xeon)."]}